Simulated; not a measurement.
{"formula": "La3Ge6N11", "space_group": "P4bm", "property": "orbital make-up of the electronic states", "method": {"name": "r²SCAN, with Löwdin's projections of the states", "program": "our DFT code", "known_error": "In our tests on 61 crystals, our DFT code and VASP agreed within 0.05 eV on a centre and 1 point on a share nine times in ten, but another choice of orbitals often changes a share by 10 to 60% of itself, and typically moves a centre by 0.1 eV, or by 0.3 for an early metal's d and 0.7 for a metal's p."}, "notes": ["Our DFT code projects the states on free atoms' orbitals, made orthogonal by Löwdin's method, and our own script averages over energy, so counts and shares are approximate.", "A shell's centre is the mean energy of the middle 80% of its filled states, over all its element's atoms, and its marks are the means around their 10% and 90% points. Its count includes its share of the bonds, so a formally empty shell has one too.", "What a shell has below the lowest energy that is counted, as in the 2s bands of N, O and F, is left out, so its count can be short.", "Energies are from the valence-band top, and states are counted down to −12 eV, or −17 for Ge 4s. A shell may have gaps between its marks, so its centre is a mean and needn't be a level. Weight in a distant band can pull a mark far out, and the centre too.", "The shares of the highest filled and the lowest empty state are means over any states that are degenerate with them. Those within 0.3 eV can differ, since a flatter band nearby can outweigh that state.", "The rest of the states lies in shells that aren't named, such as most elements' outer s, or in no orbital, as between the atoms. Most metals' empty p shells aren't projected on, so their neighbours' counts and shares take in part of that weight.", "The d shell of La is wide enough to take in part of the neighbours' states, so its weight in the filled states can be too high.", "The f shell of La is empty in the free atom, so its count is mixed in from other states, and its weight in the filled states depends much on the projection.", "r²SCAN puts the empty f levels of La too low, so their share of the lowest empty states can be too high.", "The remaining notes are on the crystal's structure and ground state.", "The gap in r²SCAN is typically 20 to 30% too narrow, by our tests."], "values": {"filled_shells": {"La 5d": {"electrons_per_atom": 1.3, "centre_eV": -2.16, "lower_mark_eV": -5.0, "upper_mark_eV": -0.7}, "La 4f": {"electrons_per_atom": 0.2, "centre_eV": -1.41, "lower_mark_eV": -4.2, "upper_mark_eV": -0.3}, "Ge 4s": {"electrons_per_atom": 0.8, "centre_eV": -9.65, "lower_mark_eV": -15.8, "upper_mark_eV": -4.8}, "Ge 4p": {"electrons_per_atom": 1.2, "centre_eV": -4.08, "lower_mark_eV": -6.7, "upper_mark_eV": -2.0}, "N 2p": {"electrons_per_atom": 4.3, "centre_eV": -2.37, "lower_mark_eV": -6.2, "upper_mark_eV": -0.5}}, "shares_within_0.3_eV_of_the_valence_band_top_percent": {"N 2p": 90, "La 5d": 3, "La 4f": 3, "Ge 4p": 1, "the rest": 3}, "shares_within_0.3_eV_of_the_conduction_band_bottom_percent": {"La 5d": 37, "La 4f": 27, "Ge 4p": 11, "N 2p": 8, "Ge 4s": 4, "the rest": 13}, "shares_of_the_highest_filled_state_percent": {"N 2p": 91, "La 4f": 5, "La 5d": 1, "Ge 4p": 1, "the rest": 2}, "shares_of_the_lowest_empty_state_percent": {"La 5d": 35, "La 4f": 22, "Ge 4p": 13, "Ge 4s": 10, "N 2p": 4, "the rest": 17}}, "structure": {"cell": {"a": 10.536, "c": 5.115}, "sites": [["La", "2a", 0, 0, 0], ["La", "4c", 0.1797, 0.6797, 0.0108], ["Ge", "4c", 0.3811, 0.8811, 0.063], ["Ge", "8d", 0.079, 0.2084, 0.547], ["N", "2b", 0.5, 0, 0.1143], ["N", "4c", 0.3487, 0.8487, 0.7108], ["N", "8d", 0.0788, 0.2214, 0.1877], ["N", "8d", 0.0804, 0.8177, 0.678]], "relaxed_in": "r²SCAN", "starting_structure": "a guess, made by putting other elements into another crystal's structure, and relaxing or resizing it with learned potentials"}, "ground_state": {"method": "r²SCAN", "program": "our DFT code", "energy_above_hull_meV_per_atom": 0, "magnetic_order": "none"}, "run_times": {"this_property": ["Our DFT code, r²SCAN single point with density of states (40 atoms, 45 k-points, 396-point k-mesh for the density of states): 2.8 min on 16 vCPUs (AMD EPYC)."]}}